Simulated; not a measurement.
{"material": "Pmmn CuTe(001) on Pmc2₁ AlInN₂(010) [wurtzite (10-10)]", "family": "metals on semiconductors and insulators", "design": {"substrate": "AlInN2", "film": "CuTe", "fit": 1}, "method": "One abrupt interface between two stoichiometric slabs in vacuum, at 0 K, with the film strained to the substrate. Indices are on the axes of each space group's standard setting. Each crystal was relaxed beforehand in r²SCAN+rVV10 in VASP. The learned potential PET-MAD ranked its faces and endings, and with D3 chose the arrangement, and but for magnetic metals and some other magnets set the film's thinning and inner displacements and each slab's far face, which DFT holds as they are. r²SCAN+rVV10 in our DFT code (PAW, 480 eV, dipole correction) relaxed up to 6 Å on each side of the interface, and the same atoms of each slab alone, for up to three pairs of endings. The values are those of the pair with the highest work of separation less the cost of its two cuts, which is the potential's less what the bare slabs gain in DFT. Band edges are those of the unstrained bulk crystals in HSE06, plus any spin–orbit shift from r²SCAN in VASP, lined up by the atoms' potentials in each slab's middle, and followed to the interface along any field there.", "check_against_measurements": {"summary": "The barriers were compared with published measurements on 249 pairs, whatever face was measured and with a pair's two barriers related by its measured gap, and were 0.45 eV off for electrons and 0.53 for holes (root mean square), with the largest misses on wide gaps. Their differences between two substrates under one metal beat predicting none, though for electrons only narrowly without the gaps of over 5 eV, but those between two metals on one substrate didn't: they were 0.44 eV off against 0.38, though 70% of those measured at 0.2 eV or more had the right sign. The works were compared with those of 62 pairs, mostly from liquid drops on ceramics or glass and then raised by 28% (the median by which the solid metals' calculated surface energies exceed their liquids' measured surface tensions), and were 0.76 J/m² too high on average, most of all on nitrides, SiC and diamond, and their differences were worse than predicting none (1.04 against 0.54 J/m²). The dipole is unchecked. Where two metals' barriers were calculated to differ by 0.65 eV or more, the measured difference was typically a third of that, so a ranking of metals is the calculation's, and may not hold in real contacts. The 25 electron barriers that were calculated at 0.6 eV or less, with 1.5 eV or more for holes, were 0.5 eV too low on average. About a fifth of the library was added after this comparison: most of its magnets, ordered alloys and semimetals, every crystal of over 24 atoms, and those with Pr, Nd or a noble gas. Eleven electron barriers with those metals, seven of them Cr's, were then 0.77 eV off, or 0.43 without Cr on BN, which was 2.2 eV too low. Three more were stopped unfinished.", "properties": {"electron barrier": {"bar": "missed, with an error in a change of substrate of 0.63 eV, against a bar of 0.40 and 1.31 for predicting no change", "least_change_taken_as_resolved": "0.65 eV"}, "hole barrier": {"bar": "missed, with an error in a change of substrate of 0.80 eV, against a bar of 0.40 and 1.71 for predicting no change", "least_change_taken_as_resolved": "0.8 eV"}}, "failed": {"a barrier's change between two metals on one substrate": "an error of 0.44 eV, against a bar of 0.40 and 0.38 for predicting no change", "work of separation": "an error in a change of 1.04 J/m², against a bar of 0.45 and 0.54 for predicting no change"}}, "warnings": ["Under this face, AlInN₂'s ordered cell has planes with unlike shares of In and Al, where a random alloy's are alike. So its bare levels and the values belong to this ordering and ending, and needn't be the alloy's.", "AlInN₂ is a small ordered cell, which stands for a crystal whose mixed atoms are usually disordered. Its gap and band edges may differ from a random one's by a few tenths of an eV.", "Nothing tests how far the two crystals would react in time, or whether this interface could be grown. Other faces, endings or oxygen contents can give very different values."], "caution": "Some of these results are doubtful; see the notes after them.", "substrate": {"formula": "AlInN2", "space_group": "Pmc2_1", "lattice_lengths_A": [3.288, 5.762, 5.368], "face": "(010)", "cells_in_the_ending": 1, "outer_planes_before_relaxing": "InN, AlN at 1.0 Å, AlN at 2.7 Å", "on_the_relaxed_bare_face": "each element's outermost atom lies at a depth of 0.0 Å for N, 0.1 Å for In and 0.8 Å for Al", "hse06_gap_eV": 2.51, "r2scan_rvv10_gap_without_spin_orbit_coupling_eV": 1.75, "spin_orbit_coupling_included": true, "bare_ionisation_energy_eV": 6.04, "bare_electron_affinity_eV": 3.53}, "film": {"formula": "CuTe", "space_group": "Pmmn", "lattice_lengths_A": [3.195, 3.984, 7.101], "face": "(001)", "cells_in_the_ending": 1, "outer_planes_before_relaxing": "Te, Cu at 1.7 Å, Cu at 2.2 Å", "on_the_relaxed_bare_face": "each element's outermost atom lies at a depth of 0.0 Å for Te and 1.6 Å for Cu", "note": "The lattice lengths are the unstrained crystal's, and the bare levels the strained film's.", "bare_work_function_eV": 4.83}, "fit": "4 cells of CuTe(001) on 3 of AlInN₂(010), with [100] along [100], in 53.0 Å² and 128 atoms; the film is strained by +2.9% and +1.1% in the plane and −2.3% along its normal", "values": {"electron_barrier_eV": 1.35, "hole_barrier_eV": 1.17, "work_of_separation_J_per_m2": 0.52, "shortest_distance_across_A": 2.82, "interface_dipole_eV": -0.05}, "standard_errors": {}, "definitions": {"electron_barrier_eV": "The substrate's conduction edge less the Fermi level.", "hole_barrier_eV": "The Fermi level less the substrate's valence edge.", "work_of_separation_J_per_m2": "The energy to part the interface into two relaxed slabs, with the film still strained.", "shortest_distance_across_A": "The shortest distance between an atom of the substrate and one of the film.", "interface_dipole_eV": "How far joining raises the film's levels against the substrate's, from where a common vacuum level puts them."}, "search": ["the learned potential PET-MAD, with D3's dispersion, relaxed 32 placings, and has a work of separation of 0.61 J/m² for this one", "AlInN₂ ends, before relaxing and in one cell of its face, in InN, AlN at 1.0 Å, AlN at 2.7 Å", "CuTe ends, before relaxing and in one cell of its face, in Te, Cu at 1.7 Å, Cu at 2.2 Å", "AlInN₂'s indices are on its ordered cell's axes, and its (010) is the (10-10) face of its parent wurtzite"], "other_endings": [], "bonding": "shortest distance across 2.82 Å (Te–N, the film's atom first); contacts within 1.17 times their covalent radii and 0.7 Å of both atoms' shortest: Te–In 5.7 per nm² at 2.93–3.18 Å", "structure": {"cell_A": [[3.288, 0.0, 0.0], [0.0, 16.105, 0.0], [0.0, 0.0, 48.0]], "symbols": "In N Al N N Al N In In N Al N N Al N In In N Al N N Al N In In N Al N N Al N In In N Al N N Al N In In N Al N N Al N In In N Al N N Al N In In N Al N N Al N In In N Al N N Al N In In N Al N N Al N In In N Al N N Al N In In N Al N N Al N In Te Cu Cu Te Te Cu Cu Te Te Cu Cu Te Te Cu Cu Te Te Cu Cu Te Te Cu Cu Te Te Cu Cu Te Te Cu Cu Te", "substrate_atoms": 96, "positions_from_the_learned_potential_A": [[3.29, 5.17, 7.11], [3.29, 3.13, 6.95], [1.64, 2.66, 7.74], [1.64, 0.78, 7.98], [1.64, 3.48, 9.5], [1.64, 5.35, 9.72], [3.29, 0.51, 10.53], [3.29, 2.69, 10.6], [0.0, 5.36, 12.63], [0.0, 3.18, 12.71], [1.64, 2.67, 13.57], [1.64, 0.8, 13.72], [1.64, 3.48, 15.27], [1.64, 5.36, 15.42], [0.0, 0.5, 16.28], [0.0, 2.68, 16.36], [0.0, 5.36, 18.39], [0.0, 3.18, 18.47], [1.64, 2.67, 19.33], [1.64, 0.8, 19.49], [1.64, 3.48, 21.03], [1.64, 5.36, 21.18], [0.0, 0.5, 22.05], [0.0, 2.68, 22.12], [3.28, 5.37, 24.14], [0.0, 3.19, 24.21], [1.65, 2.67, 25.05], [1.65, 0.79, 25.22], [1.64, 3.47, 26.75], [1.64, 5.36, 26.95], [0.0, 0.53, 27.75], [3.28, 2.64, 27.77], [3.29, 10.54, 7.11], [3.29, 8.5, 6.95], [1.64, 8.03, 7.74], [1.64, 6.15, 7.98], [1.64, 8.84, 9.5], [1.64, 10.71, 9.72], [3.29, 5.88, 10.53], [3.29, 8.06, 10.6], [0.0, 10.73, 12.63], [0.0, 8.55, 12.71], [1.64, 8.04, 13.57], [1.64, 6.16, 13.72], [1.64, 8.85, 15.27], [1.64, 10.73, 15.42], [0.0, 5.87, 16.28], [0.0, 8.05, 16.36], [0.0, 10.73, 18.39], [0.0, 8.55, 18.47], [1.64, 8.04, 19.33], [1.64, 6.16, 19.49], [1.64, 8.85, 21.03], [1.64, 10.73, 21.18], [0.0, 5.87, 22.05], [0.0, 8.05, 22.12], [3.29, 10.75, 24.15], [3.29, 8.58, 24.23], [1.64, 8.05, 25.07], [1.64, 6.17, 25.2], [1.64, 8.86, 26.8], [1.64, 10.75, 26.99], [3.28, 5.84, 27.7], [3.28, 7.91, 27.75], [3.29, 15.91, 7.11], [3.29, 13.87, 6.95], [1.64, 13.4, 7.74], [1.64, 11.52, 7.98], [1.64, 14.21, 9.5], [1.64, 16.08, 9.72], [3.29, 11.25, 10.53], [3.29, 13.43, 10.6], [0.0, 16.1, 12.63], [0.0, 13.92, 12.71], [1.64, 13.41, 13.57], [1.64, 11.53, 13.72], [1.64, 14.22, 15.27], [1.64, 16.09, 15.42], [0.0, 11.24, 16.28], [0.0, 13.42, 16.36], [0.0, 16.1, 18.39], [0.0, 13.92, 18.47], [1.64, 13.41, 19.33], [1.64, 11.53, 19.49], [1.64, 14.22, 21.03], [1.64, 16.09, 21.18], [0.0, 11.24, 22.05], [0.0, 13.42, 22.12], [0.0, 16.1, 24.14], [0.0, 13.93, 24.23], [1.65, 13.41, 25.08], [1.64, 11.53, 25.24], [1.65, 14.24, 26.79], [1.65, 0.02, 26.96], [3.28, 11.29, 27.76], [0.01, 13.38, 27.81], [2.01, 9.38, 41.05], [2.02, 7.37, 39.4], [0.38, 9.39, 38.93], [0.37, 7.38, 37.29], [2.06, 9.43, 34.46], [2.07, 7.42, 32.82], [0.42, 9.42, 32.4], [0.43, 7.5, 30.7], [2.01, 5.35, 41.05], [2.02, 3.34, 39.4], [0.38, 5.36, 38.93], [0.37, 3.35, 37.29], [2.01, 5.3, 34.29], [2.03, 3.32, 32.63], [0.37, 5.4, 32.22], [0.36, 3.42, 30.53], [2.01, 1.33, 41.05], [2.02, 15.42, 39.4], [0.38, 1.34, 38.93], [0.37, 15.43, 37.29], [1.96, 1.22, 34.1], [1.99, 15.36, 32.41], [0.32, 1.29, 32.0], [0.26, 15.33, 30.25], [2.01, 13.41, 41.05], [2.02, 11.39, 39.4], [0.38, 13.42, 38.93], [0.37, 11.4, 37.29], [2.01, 13.5, 34.26], [2.06, 11.41, 32.78], [0.36, 13.41, 32.16], [0.44, 11.33, 30.64]], "relaxed_positions_A": [[3.29, 5.17, 7.11], [3.29, 3.13, 6.95], [1.64, 2.66, 7.74], [1.64, 0.78, 7.98], [1.64, 3.48, 9.5], [1.64, 5.35, 9.72], [3.29, 0.51, 10.53], [3.29, 2.69, 10.6], [0.0, 5.36, 12.63], [0.0, 3.18, 12.71], [1.64, 2.67, 13.57], [1.64, 0.8, 13.72], [1.64, 3.48, 15.27], [1.64, 5.36, 15.42], [0.0, 0.5, 16.28], [0.0, 2.68, 16.36], [0.0, 5.36, 18.39], [0.0, 3.18, 18.47], [1.64, 2.67, 19.33], [1.64, 0.8, 19.49], [1.64, 3.48, 21.03], [1.64, 5.36, 21.18], [0.0, 0.5, 22.05], [0.0, 2.68, 22.12], [3.28, 5.37, 24.16], [0.0, 3.18, 24.22], [1.65, 2.66, 25.06], [1.65, 0.79, 25.25], [1.65, 3.46, 26.77], [1.64, 5.35, 26.97], [0.01, 0.51, 27.79], [3.29, 2.62, 27.77], [3.29, 10.54, 7.11], [3.29, 8.5, 6.95], [1.64, 8.03, 7.74], [1.64, 6.15, 7.98], [1.64, 8.84, 9.5], [1.64, 10.71, 9.72], [3.29, 5.88, 10.53], [3.29, 8.06, 10.6], [0.0, 10.73, 12.63], [0.0, 8.55, 12.71], [1.64, 8.04, 13.57], [1.64, 6.16, 13.72], [1.64, 8.85, 15.27], [1.64, 10.73, 15.42], [0.0, 5.87, 16.28], [0.0, 8.05, 16.36], [0.0, 10.73, 18.39], [0.0, 8.55, 18.47], [1.64, 8.04, 19.33], [1.64, 6.16, 19.49], [1.64, 8.85, 21.03], [1.64, 10.73, 21.18], [0.0, 5.87, 22.05], [0.0, 8.05, 22.12], [3.28, 10.74, 24.16], [3.28, 8.56, 24.23], [1.64, 8.04, 25.06], [1.64, 6.17, 25.22], [1.64, 8.85, 26.79], [1.63, 10.73, 26.98], [3.28, 5.82, 27.73], [3.28, 7.89, 27.72], [3.29, 15.91, 7.11], [3.29, 13.87, 6.95], [1.64, 13.4, 7.74], [1.64, 11.52, 7.98], [1.64, 14.21, 9.5], [1.64, 16.08, 9.72], [3.29, 11.25, 10.53], [3.29, 13.43, 10.6], [0.0, 16.1, 12.63], [0.0, 13.92, 12.71], [1.64, 13.41, 13.57], [1.64, 11.53, 13.72], [1.64, 14.22, 15.27], [1.64, 16.09, 15.42], [0.0, 11.24, 16.28], [0.0, 13.42, 16.36], [0.0, 16.1, 18.39], [0.0, 13.92, 18.47], [1.64, 13.41, 19.33], [1.64, 11.53, 19.49], [1.64, 14.22, 21.03], [1.64, 16.09, 21.18], [0.0, 11.24, 22.05], [0.0, 13.42, 22.12], [0.0, 16.11, 24.15], [0.0, 13.93, 24.23], [1.64, 13.41, 25.07], [1.64, 11.54, 25.23], [1.65, 14.23, 26.8], [1.65, 0.01, 26.98], [3.27, 11.25, 27.73], [0.0, 13.33, 27.77], [2.01, 9.41, 41.38], [2.01, 7.39, 39.73], [0.38, 9.42, 39.27], [0.36, 7.4, 37.63], [2.07, 9.44, 34.57], [2.07, 7.44, 32.91], [0.43, 9.45, 32.48], [0.41, 7.54, 30.74], [2.01, 5.38, 41.38], [2.01, 3.37, 39.73], [0.38, 5.39, 39.27], [0.36, 3.38, 37.63], [2.01, 5.32, 34.36], [2.02, 3.35, 32.7], [0.37, 5.43, 32.27], [0.35, 3.42, 30.57], [2.01, 1.36, 41.38], [2.01, 15.45, 39.73], [0.38, 1.36, 39.27], [0.36, 15.46, 37.63], [1.95, 1.23, 34.15], [2.01, 15.38, 32.48], [0.33, 1.26, 32.01], [0.24, 15.28, 30.27], [2.01, 13.43, 41.38], [2.01, 11.42, 39.73], [0.38, 13.44, 39.27], [0.36, 11.43, 37.63], [2.03, 13.53, 34.37], [2.08, 11.42, 32.9], [0.37, 13.42, 32.27], [0.48, 11.38, 30.74]], "largest_force_eV_per_A": 0.024}, "notes_on_the_results": {"known_limit": "Against measurements of liquid metals on crystals with a gap, this method's works of separation did worse than predicting no change. They are those of ideal, clean faces, and can be many times the measured ones, above all on diamond, SiC and nitrides. "}, "run_times": ["structure search with the learned potential PET-MAD and D3 (128 atoms): 156 s on 16 vCPUs (Intel Xeon).", "r²SCAN+rVV10 potentials and edges of a bulk crystal in our DFT code (8 atoms): 5 s on 16 vCPUs (AMD EPYC).", "HSE06 band edges of a bulk crystal in our DFT code (8 atoms): 9 s on 16 vCPUs (AMD EPYC).", "r²SCAN+rVV10 relaxation of a slab in our DFT code, 3 runs (32 to 128 atoms): 67 to 644 s each on 16 vCPUs (Intel Xeon).", "r²SCAN+rVV10 single point of a slab in our DFT code, 3 runs (32 to 128 atoms): 25 to 484 s each on 16 vCPUs (Intel Xeon)."]}